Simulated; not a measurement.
{"series": "added HF, on a rearranged form of hydroxylated hexagonal La₂O₃(0001), with OH", "what_changes": "the coverage", "about": "These values are gathered from the members' own records, and the series may have further members that aren't given here. A pair of members is compared in the methods that have both. The methods disagree on it if two put it in opposite orders, each by more than any stated margin, and it's otherwise too close to tell if one is within that margin. Signs are counted likewise. A percentage is null where the mean size is within the margin. Agreement between methods doesn't show that they're right.", "quantities": [{"quantity": "the mean energy of HF(g) → HF(surface, split or whole), in eV", "methods_and_checks": ["r²SCAN+rVV10, on the lowest structures that a search on learned potentials and DFT's relaxations found. A mean or a change counts from the starting surface. RPBE, rev-vdW-DF2 and HSE06 are single points on the r²SCAN+rVV10 structures and lattice, and of those only rev-vdW-DF2 has dispersion. The cell keeps the untreated lattice, so a modified layer can be strained. Energies have no zero-point, thermal or spin–orbit terms, and none is a barrier. These values haven't been checked against measurements. The starting surface is a rearranged form, which a search with nothing added found below the surface as it was first made."], "members": [{"member": "0.8 per nm², or 1/9 for each (1×1) cell of the unreconstructed face", "note": "Back bonds broken in the cell: 3 (1 of them to the starting surface's bridging OH, NHₓ or F). Added atoms that lie beneath a neighbour, other than H on N, O or a halogen: 1. Still whole: 0 of the 1 HF. New bonds among the surface's own atoms: 3 La–O. A structure with no broken back bond, and no added atom beneath a neighbour, is within 0.01 eV for each added atom, which is too near to rank.", "r²SCAN+rVV10": -2.1, "RPBE": -1.4, "rev-vdW-DF2": -1.89, "HSE06": -1.85}, {"member": "1.7 per nm², or 2/9 for each (1×1) cell of the unreconstructed face", "note": "Back bonds broken in the cell: 12 (2 of them to the starting surface's bridging OH, NHₓ or F). Added atoms that lie beneath a neighbour, other than H on N, O or a halogen: 1. Atoms other than H, N, O, S and halogens that lie over 1.2 Å from the starting places that they best match: 1 La (up to 1.2 Å). Still whole: 0 of the 2 HF. New bonds among the surface's own atoms: 7 La–O. These changes count from a shifted, turned or mirrored copy of the starting surface, which is nearer to this structure. New bonds to the starting surface's terminal groups aren't counted, though those can take part.", "r²SCAN+rVV10": -2.11, "RPBE": -1.55, "rev-vdW-DF2": -1.9, "HSE06": -1.82}, {"member": "3.3 per nm², or 4/9 for each (1×1) cell of the unreconstructed face", "note": "Back bonds broken in the cell: 11 (1 of them to the starting surface's bridging OH, NHₓ or F). Added atoms that lie beneath a neighbour, other than H on N, O or a halogen: 3. Still whole: 0 of the 4 HF. New bonds among the surface's own atoms: 11 La–O. These changes count from a shifted, turned or mirrored copy of the starting surface, which is nearer to this structure.", "r²SCAN+rVV10": -2.26, "RPBE": -1.51, "rev-vdW-DF2": -2.01, "HSE06": -1.9}, {"member": "5.0 per nm², or 2/3 for each (1×1) cell of the unreconstructed face", "note": "Back bonds broken in the cell: 9 (1 of them to the starting surface's bridging OH, NHₓ or F). Added atoms that lie beneath a neighbour, other than H on N, O or a halogen: 3. Still whole: 0 of the 6 HF. New bonds among the surface's own atoms: 12 La–O.", "r²SCAN+rVV10": -2.17, "RPBE": -1.44, "rev-vdW-DF2": -1.93, "HSE06": -1.82}, {"member": "6.7 per nm², or 8/9 for each (1×1) cell of the unreconstructed face", "note": "Back bonds broken in the cell: 14 (3 of them to the starting surface's bridging OH, NHₓ or F). Added atoms that lie beneath a neighbour, other than H on N, O or a halogen: 4. Atoms other than H, N, O, S and halogens that lie over 1.2 Å from the starting places that they best match: 4 La (up to 2.0 Å; 2 lifted by over 1.5 Å, and at most 1.8). Still whole: 0 of the 8 HF. New bonds among the surface's own atoms: 9 La–O. These changes count from a shifted, turned or mirrored copy of the starting surface, which is nearer to this structure. New bonds to the starting surface's terminal groups aren't counted, though those can take part.", "r²SCAN+rVV10": -2.06, "RPBE": -1.46, "rev-vdW-DF2": -1.84, "HSE06": -1.8}], "agreement": {"margin": 0.03, "all methods": {"on_each_member's_sign": {"agree": 5, "disagree": 0}, "on_each_pair's_order": {"agree": 3, "disagree": 3, "too_close_to_tell": 4}}, "RPBE against r²SCAN+rVV10": {"on_each_member's_sign": {"agree": 5, "disagree": 0}, "on_each_pair's_order": {"agree": 5, "disagree": 3, "too_close_to_tell": 2}, "mean_difference": 0.668, "mean_absolute_difference_as_percent_of_the_mean_size": 31.2, "mean_absolute_difference_in_changes_between_members_as_percent_of_their_mean_size": 108.5}, "rev-vdW-DF2 against r²SCAN+rVV10": {"on_each_member's_sign": {"agree": 5, "disagree": 0}, "on_each_pair's_order": {"agree": 8, "disagree": 0, "too_close_to_tell": 2}, "mean_difference": 0.226, "mean_absolute_difference_as_percent_of_the_mean_size": 10.6, "mean_absolute_difference_in_changes_between_members_as_percent_of_their_mean_size": 23.4}, "HSE06 against r²SCAN+rVV10": {"on_each_member's_sign": {"agree": 5, "disagree": 0}, "on_each_pair's_order": {"agree": 5, "disagree": 0, "too_close_to_tell": 5}, "mean_difference": 0.302, "mean_absolute_difference_as_percent_of_the_mean_size": 14.1, "mean_absolute_difference_in_changes_between_members_as_percent_of_their_mean_size": 66.0}}}, {"quantity": "the rise of the vacuum level over the slab's inside, in eV", "methods_and_checks": ["r²SCAN+rVV10, on the lowest structures that a search on learned potentials and DFT's relaxations found. A mean or a change counts from the starting surface. RPBE, rev-vdW-DF2 and HSE06 are single points on the r²SCAN+rVV10 structures and lattice, and of those only rev-vdW-DF2 has dispersion. The cell keeps the untreated lattice, so a modified layer can be strained. Energies have no zero-point, thermal or spin–orbit terms, and none is a barrier. These values haven't been checked against measurements. The starting surface is a rearranged form, which a search with nothing added found below the surface as it was first made. A rebuilt layer's shift of levels depends on the structure that its search ended in, which all the methods share. In 76 such layers a second search moved it by a mean 22% (0.24 eV) in r²SCAN+rVV10, and by up to 2 eV, with a change of sign. It moved 78 plain overlayers' shifts by a mean 4%, and seven of those by 0.05 to 0.5 eV."], "members": [{"member": "0.8 per nm², or 1/9 for each (1×1) cell of the unreconstructed face", "r²SCAN+rVV10": 0.09, "RPBE": 0.1, "rev-vdW-DF2": 0.09, "HSE06": 0.08}, {"member": "1.7 per nm², or 2/9 for each (1×1) cell of the unreconstructed face", "r²SCAN+rVV10": 0.01, "RPBE": 0.03, "rev-vdW-DF2": 0.03, "HSE06": 0.0}, {"member": "3.3 per nm², or 4/9 for each (1×1) cell of the unreconstructed face", "r²SCAN+rVV10": 0.31, "RPBE": 0.31, "rev-vdW-DF2": 0.32, "HSE06": 0.31}, {"member": "5.0 per nm², or 2/3 for each (1×1) cell of the unreconstructed face", "r²SCAN+rVV10": 0.86, "RPBE": 0.85, "rev-vdW-DF2": 0.83, "HSE06": 0.89}, {"member": "6.7 per nm², or 8/9 for each (1×1) cell of the unreconstructed face", "r²SCAN+rVV10": 1.12, "RPBE": 1.11, "rev-vdW-DF2": 1.1, "HSE06": 1.17}], "agreement": {"margin": 0.03, "all methods": {"on_each_member's_sign": {"agree": 4, "disagree": 0, "too_close_to_tell": 1}, "on_each_pair's_order": {"agree": 10, "disagree": 0}}, "RPBE against r²SCAN+rVV10": {"on_each_member's_sign": {"agree": 4, "disagree": 0, "too_close_to_tell": 1}, "on_each_pair's_order": {"agree": 10, "disagree": 0}, "mean_difference": 0.002, "mean_absolute_difference_as_percent_of_the_mean_size": 2.1, "mean_absolute_difference_in_changes_between_members_as_percent_of_their_mean_size": 2.7}, "rev-vdW-DF2 against r²SCAN+rVV10": {"on_each_member's_sign": {"agree": 4, "disagree": 0, "too_close_to_tell": 1}, "on_each_pair's_order": {"agree": 10, "disagree": 0}, "mean_difference": -0.004, "mean_absolute_difference_as_percent_of_the_mean_size": 3.3, "mean_absolute_difference_in_changes_between_members_as_percent_of_their_mean_size": 4.3}, "HSE06 against r²SCAN+rVV10": {"on_each_member's_sign": {"agree": 4, "disagree": 0, "too_close_to_tell": 1}, "on_each_pair's_order": {"agree": 10, "disagree": 0}, "mean_difference": 0.012, "mean_absolute_difference_as_percent_of_the_mean_size": 4.2, "mean_absolute_difference_in_changes_between_members_as_percent_of_their_mean_size": 5.4}}}, {"quantity": "the energy to take off H₂O(g), in eV", "methods_and_checks": ["r²SCAN+rVV10. Each value is one local removal from the lowest structure that a search found, with ligands from within 5 Å. What stays behind was only relaxed, so a value is an upper bound, and can jump by several eV between members with the atom that was within reach and how well its hole heals. All the methods share those structures, so their agreement doesn't make such a jump a trend in etching. None has been checked against a measurement. RPBE, rev-vdW-DF2 and HSE06 are single points on the r²SCAN+rVV10 structures and lattice, and of those only rev-vdW-DF2 has dispersion. The cell keeps the untreated lattice, so a modified layer can be strained. Energies have no zero-point, thermal or spin–orbit terms, and none is a barrier."], "members": [{"member": "0.8 per nm², or 1/9 for each (1×1) cell of the unreconstructed face", "note": "Bonds cut: 2 La–O and 1 O–H. It had 1 of its 2 ligands, and took 1 from other atoms. With the rest in its lowest known form it would be 1.17 eV in r²SCAN+rVV10.", "r²SCAN+rVV10": 1.49, "RPBE": 0.75, "rev-vdW-DF2": 1.3, "HSE06": 1.23}, {"member": "1.7 per nm², or 2/9 for each (1×1) cell of the unreconstructed face", "note": "Bonds cut: 3 La–O and 1 O–H. It had 1 of its 2 ligands, and took 1 from other atoms. With the rest in its lowest known form it would be 1.39 eV in r²SCAN+rVV10.", "r²SCAN+rVV10": 1.81, "RPBE": 1.11, "rev-vdW-DF2": 1.6, "HSE06": 1.51}, {"member": "3.3 per nm², or 4/9 for each (1×1) cell of the unreconstructed face", "note": "Bonds cut: 3 La–O and 1 O–H. It had 1 of its 2 ligands, and took 1 from other atoms.", "r²SCAN+rVV10": 1.54, "RPBE": 0.88, "rev-vdW-DF2": 1.37, "HSE06": 1.36}, {"member": "5.0 per nm², or 2/3 for each (1×1) cell of the unreconstructed face", "note": "Bonds cut: 2 La–O and 1 O–H. It had 1 of its 2 ligands, and took 1 from other atoms. With the rest in its lowest known form it would be 1.56 eV in r²SCAN+rVV10.", "r²SCAN+rVV10": 1.8, "RPBE": 0.86, "rev-vdW-DF2": 1.59, "HSE06": 1.39}, {"member": "6.7 per nm², or 8/9 for each (1×1) cell of the unreconstructed face", "note": "Bonds cut: 2 La–O and 1 O–H. It had 1 of its 2 ligands, and took 1 from other atoms. With the rest in its lowest known form it would be 1.35 eV in r²SCAN+rVV10.", "r²SCAN+rVV10": 1.52, "RPBE": 0.65, "rev-vdW-DF2": 1.29, "HSE06": 1.18}], "agreement": {"margin": 0.03, "all methods": {"on_each_member's_sign": {"agree": 5, "disagree": 0}, "on_each_pair's_order": {"agree": 6, "disagree": 0, "too_close_to_tell": 4}}, "RPBE against r²SCAN+rVV10": {"on_each_member's_sign": {"agree": 5, "disagree": 0}, "on_each_pair's_order": {"agree": 6, "disagree": 0, "too_close_to_tell": 4}, "mean_difference": -0.782, "mean_absolute_difference_as_percent_of_the_mean_size": 47.9, "mean_absolute_difference_in_changes_between_members_as_percent_of_their_mean_size": 79.3}, "rev-vdW-DF2 against r²SCAN+rVV10": {"on_each_member's_sign": {"agree": 5, "disagree": 0}, "on_each_pair's_order": {"agree": 7, "disagree": 0, "too_close_to_tell": 3}, "mean_difference": -0.202, "mean_absolute_difference_as_percent_of_the_mean_size": 12.4, "mean_absolute_difference_in_changes_between_members_as_percent_of_their_mean_size": 15.2}, "HSE06 against r²SCAN+rVV10": {"on_each_member's_sign": {"agree": 5, "disagree": 0}, "on_each_pair's_order": {"agree": 6, "disagree": 0, "too_close_to_tell": 4}, "mean_difference": -0.298, "mean_absolute_difference_as_percent_of_the_mean_size": 18.3, "mean_absolute_difference_in_changes_between_members_as_percent_of_their_mean_size": 58.7}}}, {"quantity": "the energy to take off LaF₃(g), in eV", "methods_and_checks": ["r²SCAN+rVV10. Each value is one local removal from the lowest structure that a search found, with ligands from within 5 Å. What stays behind was only relaxed, so a value is an upper bound, and can jump by several eV between members with the atom that was within reach and how well its hole heals. All the methods share those structures, so their agreement doesn't make such a jump a trend in etching. None has been checked against a measurement. RPBE, rev-vdW-DF2 and HSE06 are single points on the r²SCAN+rVV10 structures and lattice, and of those only rev-vdW-DF2 has dispersion. The cell keeps the untreated lattice, so a modified layer can be strained. Energies have no zero-point, thermal or spin–orbit terms, and none is a barrier."], "members": [{"member": "3.3 per nm², or 4/9 for each (1×1) cell of the unreconstructed face", "note": "Bonds cut: 6 La–O and 6 La–F. It had 3 of its 3 ligands already.", "r²SCAN+rVV10": 6.46, "RPBE": 2.92, "rev-vdW-DF2": 5.55, "HSE06": 4.7}, {"member": "5.0 per nm², or 2/3 for each (1×1) cell of the unreconstructed face", "note": "Bonds cut: 3 La–O and 3 La–F. It had 3 of its 3 ligands already.", "r²SCAN+rVV10": 5.49, "RPBE": 2.61, "rev-vdW-DF2": 4.77, "HSE06": 4.06}, {"member": "6.7 per nm², or 8/9 for each (1×1) cell of the unreconstructed face", "note": "Bonds cut: 4 La–O and 3 La–F. It had 3 of its 3 ligands already.", "r²SCAN+rVV10": 5.25, "RPBE": 2.53, "rev-vdW-DF2": 4.47, "HSE06": 3.97}], "agreement": {"margin": 0.03, "all methods": {"on_each_member's_sign": {"agree": 3, "disagree": 0}, "on_each_pair's_order": {"agree": 3, "disagree": 0}}, "RPBE against r²SCAN+rVV10": {"on_each_member's_sign": {"agree": 3, "disagree": 0}, "on_each_pair's_order": {"agree": 3, "disagree": 0}, "mean_difference": -3.05, "mean_absolute_difference_as_percent_of_the_mean_size": 53.1, "mean_absolute_difference_in_changes_between_members_as_percent_of_their_mean_size": 67.8}, "rev-vdW-DF2 against r²SCAN+rVV10": {"on_each_member's_sign": {"agree": 3, "disagree": 0}, "on_each_pair's_order": {"agree": 3, "disagree": 0}, "mean_difference": -0.803, "mean_absolute_difference_as_percent_of_the_mean_size": 14.0, "mean_absolute_difference_in_changes_between_members_as_percent_of_their_mean_size": 15.7}, "HSE06 against r²SCAN+rVV10": {"on_each_member's_sign": {"agree": 3, "disagree": 0}, "on_each_pair's_order": {"agree": 3, "disagree": 0}, "mean_difference": -1.49, "mean_absolute_difference_as_percent_of_the_mean_size": 26.0, "mean_absolute_difference_in_changes_between_members_as_percent_of_their_mean_size": 39.7}}}]}